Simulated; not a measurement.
{"property": "nucleation of a metal on a surface: a small cluster, flat against heaped", "metal": "Cu", "atoms": 6, "substrate": "bare InP(110)", "series": ["Cu clusters on bare InP(110), by the number of atoms", "Clusters of 6 atoms on bare InP(110), by the metal", "Clusters of 6 Cu atoms, by the substrate"], "slab": "The slab was cut from the bulk crystal, with 5 atomic layers and a bare, relaxed back. The lowest 2 are held. Its cell has 60 atoms.", "method": "Plane-wave PAW DFT, with a dipole correction, a 2×2 k-mesh shifted off Γ and 0.03 eV of Gaussian smearing, from which the energies are extrapolated to none. r²SCAN+rVV10 (cutoff 450 eV) chose the structures. PBEsol (420 eV) and rev-vdW-DF2 (420 eV) relaxed those again wherever they give a value, with no wider search. All are on r²SCAN+rVV10's lattice. HSE06+D3(BJ) (420 eV) gives single points on r²SCAN+rVV10's structures. In the DFT code each final energy had a search for lower electronic states with collinear spins, which doesn't try every magnetic order. There is no spin–orbit, zero-point or thermal term, and no vibrations were calculated. The free atom is in each method's lowest state, which needn't be the real atom's.", "search": "The learned potentials PET-MAD-S v1.6.0 and PET-OMat-S v1.0.0 (with D3) and a third one relaxed 578 random, grown and altered starts, some of them as deep as the lone adatom, and any that split or came within 4.3 Å of its periodic image was dropped. r²SCAN+rVV10 at 450 eV on a 1×1 k-mesh shifted off Γ began to relax 42 of their low structures, and went on with 13, of which 7 had the full settings. A potential also chose some of the relaxations' steps, but every structure here ends on DFT's own forces (at most 0.06 eV/Å, or 0.08 in the other relaxed methods).", "definitions": "A cluster is heaped if an atom sits on top of others, or stands over 1.2 Å above one and clearly further from the slab, so an upright one counts. Any other is called flat, and can be tilted, puckered or even three-dimensional. Either may be a saddle. One under which a bond of the slab has parted counts apart, as reacted. Reactions, alloying and defects weren't searched for. But for their difference, the energies are of the lower of flat and heaped, and a positive binding is a gain.", "known_errors": "This method missed our own marks against measurements. In r²SCAN+rVV10, dimers' binding on metals had a median error of 47% (0.09 eV; always guessing the measured median gives 34%), too strong in 6 of 14, with the right sign in 10 of 11 changes over 0.1 eV. Lone atoms' binding, nearly all on metals, had a median error of 26% (0.53 eV; always guessing the measured median gives 15%), too strong in 21 of 26, with the right sign in 48 of 62 changes over 0.1 eV. Whether the flat cluster of six is the lower gave the observed wetting in 50 of 59 pairs, and wrongly said 'wets' in 9 and 'does not wet' in 0, while guessing that metals alone are wetted gets 50. No nitride, silica or passivated face was among these. A search of twice the effort from another seed, on 25 random pairs of this sort, ended over 0.1 eV lower for 8 of 129 structures and as much higher for 1 (by at most 1.2 eV, or 11% of that one's binding against free atoms). It found 6 forms that the first hadn't, and missed 3. With a denser mesh (and a metal one layer thicker) or a wider sheet, the binding per atom of 12 clusters of four against free atoms moved by at most 0.09 eV (2%). Heaped less flat moved by at most 0.11 eV (10% of its mean size), but for one case whose new search missed the lowest heap, by 2.0 eV.", "doubts": ["Some of these results are doubtful; see the notes after them."], "note": "Its flat form's atoms differ in height by 3.9 Å, so that form isn't a level layer.", "energies_eV": {"heaped less flat, for the whole cluster (positive if flat is lower)": {"r²SCAN+rVV10": 0.25, "PBEsol": 0.47, "HSE06+D3(BJ)": 0.09}, "binding per atom, against lone adatoms": {"r²SCAN+rVV10": 0.54, "PBEsol": 0.55, "HSE06+D3(BJ)": 0.53}, "binding of the last atom, against a lone adatom": {"r²SCAN+rVV10": 0.74, "PBEsol": 0.99}, "energy per atom over the bulk metal": {"r²SCAN+rVV10": 0.84, "PBEsol": 0.72}, "binding per atom, against free atoms": {"r²SCAN+rVV10": 3.29, "PBEsol": 3.36, "HSE06+D3(BJ)": 2.86}, "binding against two clusters, of 4 and 2 atoms": {"r²SCAN+rVV10": 0.2, "PBEsol": 0.47, "HSE06+D3(BJ)": -0.16}, "binding against two clusters, of 3 and 3 atoms": {"r²SCAN+rVV10": 0.78, "PBEsol": 1.11}}, "agreement_on_the_sign": {"heaped less flat, for the whole cluster (positive if flat is lower)": "all 3 methods agree", "binding per atom, against lone adatoms": "all 3 methods agree"}, "changes_of_form": ["In rev-vdW-DF2 the flat cluster fell apart."], "reacted_over_the_lowest_intact_in_r²SCAN+rVV10_eV": -2.33, "structures_in_r²SCAN+rVV10": {"surface_cell_ang": [[12.49, 0.0], [0.0, 11.77]], "flat": {"shape": "three-dimensional", "raised_atoms": 0, "distances_between_neighbours_ang": [2.48, 2.55, 2.71, 2.72, 2.75, 3.11], "each_atom's_nearest_in_the_slab_ang": ["P 2.29, P 2.47, P 2.55", "P 2.20, P 2.24", "P 2.31, P 2.45", "P 2.31, P 2.40, P 2.50", "P 2.26, P 2.26, In 2.59", "P 2.22, P 2.24"], "heights_over_the_clean_slab's_highest_atom_but_H_ang": [-1.99, -1.42, 0.35, -3.41, 0.47, 0.28], "largest_move_of_a_slab_atom_but_H_ang": 1.7, "bader_charge_e": 1.06, "atoms'_Hirshfeld_moments_muB": [0.0, 0.0, 0.0, 0.0, 0.0, 0.0], "moment_of_the_cell_muB": 0.0, "highest_filled_and_lowest_empty_level_on_the_mesh_from_the_vacuum_eV": [-4.97, -3.97], "binding_within_the_cluster_lifted_off_and_frozen_eV": 7.02, "binding_of_that_frozen_cluster_to_the_slab_eV": 12.73, "distance_to_its_periodic_image_ang": 7.4, "atoms_from_its_middle_ang": ["Cu -2.37 1.21 -1.04", "Cu 0.02 0.90 -0.47", "Cu 1.05 -0.62 1.30", "Cu -0.94 3.09 -2.46", "Cu -1.02 -2.37 1.43", "Cu 3.25 -2.22 1.24"], "nearest_slab_atoms_ang": ["P 1.20 1.82 1.14", "P 1.15 -2.92 1.14", "P 5.03 -3.53 0.89", "P -1.01 -0.80 -1.49", "P -2.65 -3.81 0.80", "P -3.12 2.11 0.93", "P -0.79 5.01 -1.19", "P -3.00 2.20 -3.30", "P 1.16 2.13 -3.41", "In -1.56 0.15 1.63", "In 1.35 3.37 -1.03", "In 3.37 0.58 0.51", "In -0.91 0.59 -3.56", "In -3.09 3.94 -0.91", "P 3.25 -0.90 -1.55", "In 1.13 -2.35 -1.36", "In -5.24 0.91 0.30", "In -0.58 -5.56 1.48", "In 3.03 -5.44 1.47", "In 5.25 -2.47 -1.42", "In -2.98 -2.45 -1.34"]}, "heaped": {"shape": "three-dimensional", "raised_atoms": 2, "distances_between_neighbours_ang": [2.3, 2.36, 2.38, 2.39, 2.43, 2.63, 2.73, 2.74], "each_atom's_nearest_in_the_slab_ang": ["P 2.37, P 2.43, P 2.50", "P 2.30, In 2.62", "P 2.16", "P 2.31, In 2.52", "P 2.27, P 2.39", "In 2.62"], "heights_over_the_clean_slab's_highest_atom_but_H_ang": [-1.77, 0.64, 0.9, 0.94, -0.11, 1.84], "largest_move_of_a_slab_atom_but_H_ang": 1.29, "bader_charge_e": 0.5, "atoms'_Hirshfeld_moments_muB": [0.0, 0.0, 0.0, 0.0, 0.0, 0.0], "moment_of_the_cell_muB": 0.0, "highest_filled_and_lowest_empty_level_on_the_mesh_from_the_vacuum_eV": [-4.79, -3.7], "binding_within_the_cluster_lifted_off_and_frozen_eV": 9.6, "binding_of_that_frozen_cluster_to_the_slab_eV": 9.9, "distance_to_its_periodic_image_ang": 7.7, "atoms_from_its_middle_ang": ["Cu -0.38 1.42 -2.18", "Cu -2.54 -0.83 0.23", "Cu -0.15 -1.16 0.49", "Cu -0.62 1.09 0.54", "Cu 2.25 -0.82 -0.52", "Cu 1.45 0.30 1.43"], "nearest_slab_atoms_ang": ["P -0.25 -3.03 -0.60", "P 3.79 -2.48 -0.35", "P -4.22 -2.31 -0.28", "P -0.43 3.13 -0.54", "P 1.72 0.15 -2.64", "P -2.36 0.16 -2.80", "In -2.78 1.62 -0.66", "In 1.86 1.92 -0.58", "In 3.94 -1.45 -2.69", "In -0.33 -1.46 -2.69", "P -0.29 3.11 -4.81", "In -0.35 4.54 -2.67", "In 2.01 -4.01 -1.09", "In -2.40 1.66 -4.84", "In -2.55 -3.94 -1.06"]}, "reacted": {"shape": "three-dimensional", "distances_between_neighbours_ang": [2.38, 2.38, 2.4, 2.41, 2.51], "each_atom's_nearest_in_the_slab_ang": ["P 2.27, P 2.34", "P 2.22, P 2.26, P 2.51", "P 2.22, P 2.23, P 2.33", "P 2.29, P 2.34, P 2.58", "P 2.33, P 2.36, P 2.50", "P 2.28, P 2.31, P 2.46"], "heights_over_the_clean_slab's_highest_atom_but_H_ang": [-1.92, -0.59, -2.87, -0.62, -1.35, -1.36], "slab_bonds_parted": {"In–P": 5}, "largest_move_of_a_slab_atom_but_H_ang": 3.26, "bader_charge_e": 1.29, "atoms'_Hirshfeld_moments_muB": [0.0, 0.0, 0.0, 0.0, 0.0, 0.0], "moment_of_the_cell_muB": 0.0, "highest_filled_and_lowest_empty_level_on_the_mesh_from_the_vacuum_eV": [-4.55, -3.5], "distance_to_its_periodic_image_ang": 5.0, "atoms_from_its_middle_ang": ["Cu -3.15 0.52 -0.47", "Cu -1.44 -0.77 0.86", "Cu -3.55 2.66 -1.42", "Cu 2.69 -0.02 0.84", "Cu 4.70 -1.15 0.10", "Cu 0.75 -1.24 0.09"], "nearest_slab_atoms_ang": ["P -3.14 0.31 1.79", "P -5.46 3.64 -0.85", "P -1.55 3.58 -1.03", "P -1.28 -2.25 -0.84", "P 2.71 -2.09 -0.71", "P 4.74 0.88 1.30", "P 0.52 0.75 1.25", "P -3.50 0.78 -2.77", "P 6.82 -2.15 -0.74", "In 7.05 -0.13 0.94", "In -1.41 -3.09 2.35", "In 2.49 2.44 2.10", "In 4.73 -3.82 -0.70", "In 0.73 -3.91 -0.81", "In -1.42 -0.73 -2.92"]}}, "states_in_HSE06+D3(BJ)": {"flat": {"moment_of_the_cell_muB": 0.0, "highest_filled_and_lowest_empty_level_on_the_mesh_from_the_vacuum_eV": [-5.04, -3.77]}, "heaped": {"moment_of_the_cell_muB": 0.0, "highest_filled_and_lowest_empty_level_on_the_mesh_from_the_vacuum_eV": [-4.86, -3.42]}, "clean slab": {"band_edges_from_the_vacuum_on_a_2x2_mesh_through_Gamma_eV": [-5.6, -3.9]}, "D3's_part_of_heaped_less_flat_which_can_jump_with_coordination_eV": 0.21}, "lone_adatom": {"binding_against_the_free_atom_eV": {"r²SCAN+rVV10": 2.75, "PBEsol": 2.81, "rev-vdW-DF2": 2.3, "HSE06+D3(BJ)": 2.33}, "in_r²SCAN+rVV10": {"each_atom's_nearest_in_the_slab_ang": ["P 2.31, P 2.37, P 2.51"], "heights_over_the_clean_slab's_highest_atom_but_H_ang": [-2.14], "largest_move_of_a_slab_atom_but_H_ang": 0.83, "bader_charge_e": 0.19, "atoms'_Hirshfeld_moments_muB": [0.0], "moment_of_the_cell_muB": 1.0, "highest_filled_and_lowest_empty_level_on_the_mesh_from_the_vacuum_eV": [-4.79, -3.99]}}, "free_atom's_unpaired_electrons": {"r²SCAN+rVV10": 1.0, "PBEsol": 1.0, "rev-vdW-DF2": 1.0, "HSE06+D3(BJ)": 1.0}, "bulk_metal_cohesive_energy_eV": {"r²SCAN+rVV10": 4.14, "PBEsol": 4.08, "rev-vdW-DF2": 3.6}, "clean_slab_in_r²SCAN+rVV10": {"band_edges_from_the_vacuum_on_a_2x2_mesh_through_Gamma_eV": [-5.41, -4.07]}, "other_runs": "Those of the lone adatom, the clean slab and the other references are in this pair's record of two atoms, and each smaller cluster's in its own.", "notes_on_the_results": {"doubts": ["The lone adatom lies 2.1 Å below the slab's highest atom but H, and so in the surface or a hollow of it.", "Under the heaped cluster of 5, a slab atom over 4.5 Å away moved by 0.7 Å, so its energy may include a change of the surface itself.", "An atom of the heaped cluster of 5 lies 1.7 Å below the slab's highest atom but H, and so in the surface or a hollow of it.", "Under the flat cluster, a slab atom over 4.5 Å away moved by 0.6 Å, so its energy may include a change of the surface itself.", "An atom of the flat cluster lies 3.4 Å below the slab's highest atom but H, and so in the surface or a hollow of it.", "Under the heaped cluster, a slab atom over 4.5 Å away moved by 1.3 Å, so its energy may include a change of the surface itself.", "An atom of the heaped cluster lies 1.8 Å below the slab's highest atom but H, and so in the surface or a hollow of it.", "In r²SCAN+rVV10 the lone adatom has sunk into the surface, while 3 of the 6 atoms of the cluster that the energies use lie over 1.5 Å higher. So its bindings against lone adatoms include the cost of bringing those up, and don't say how atoms bind when they meet on top of the surface.", "The flat cluster lies down in the surface or beneath it, and the heaped one higher, so heaped less flat compares two places, and isn't a preference of shape.", "The lowest clusters of 2, 3, 4 and 5 lie at another depth than this size's, by over 1.5 Å. So a binding that counts from such a one includes a change of place, and can be large and of either sign.", "The lone adatom is only metastable. A separate search found one that stretches or opens a bond of the surface, and is more strongly bound by 0.18 eV in r²SCAN+rVV10 (6% of its binding).", "With 2, 3, 4, 5 and 6 Cu a reacted structure lies lower in r²SCAN+rVV10, so the intact ones that the energies use are only metastable.", "The program questioned the state or energy of the heaped cluster in HSE06+D3(BJ) (dispersion_reference_change)."]}, "run_times": ["relaxations with a learned potential, and not DFT, 5 runs (66 atoms): 1 to 26 s each on one shared H100.", "search for a cluster's structures on the learned potential PET-MAD-S v1.6.0 (66 atoms): 500 s on 8 vCPUs (AMD EPYC).", "search for a cluster's structures on the learned potential PET-OMat-S v1.0.0 (66 atoms): 415 s on 8 vCPUs (AMD EPYC).", "r²SCAN+rVV10 points of a first look at a cluster, in the DFT code, 10 runs (66 atoms): 83 to 282 s each on 8 vCPUs (AMD EPYC, Intel Xeon).", "r²SCAN+rVV10 points of a first look at a cluster (first steps chosen on PET-MAD-S v1.6.0, corrected to them), in the DFT code, 13 runs (66 atoms): 86 to 373 s each on 8 vCPUs (AMD EPYC, Intel Xeon).", "r²SCAN+rVV10 points of a first look at a cluster (first steps chosen on PET-OMat-S v1.0.0, corrected to them), in the DFT code, 10 runs (66 atoms): 80 to 542 s each on 8 vCPUs (AMD EPYC, Intel Xeon).", "r²SCAN+rVV10 points that relax a cluster, in the DFT code, 5 runs (66 atoms): 49 to 67 s each on 8 vCPUs (AMD EPYC, Intel Xeon).", "r²SCAN+rVV10 points that relax a cluster (first steps chosen on PET-OMat-S v1.0.0, corrected to them), in the DFT code, 4 runs (66 atoms): 42 to 390 s each on 8 vCPUs (Intel Xeon).", "r²SCAN+rVV10 points that relax a cluster (first steps chosen on PET-MAD-S v1.6.0, corrected to them), in the DFT code, 3 runs (66 atoms): 47 to 812 s each on 8 vCPUs (AMD EPYC, Intel Xeon).", "r²SCAN+rVV10 points that relax a cluster, with the search for lower states (first steps chosen on PET-OMat-S v1.0.0, corrected to them), in the DFT code, 3 runs (66 atoms): 173 to 293 s each on 16 vCPUs (AMD EPYC).", "r²SCAN+rVV10 points that relax a cluster, with the search for lower states (first steps chosen on PET-MAD-S v1.6.0, corrected to them), in the DFT code, 2 runs (66 atoms): 263 to 556 s each on 16 vCPUs (AMD EPYC, Intel Xeon).", "r²SCAN+rVV10 points that relax a cluster, with the search for lower states, in the DFT code, 2 runs (66 atoms): 245 to 425 s each on 16 vCPUs (AMD EPYC).", "search for a cluster's structures at the lone adatom's depth, on the learned potential PET-MAD-S v1.6.0, 3 runs (66 atoms): 141 to 263 s each on 16 vCPUs (AMD EPYC).", "search for a cluster's structures at the lone adatom's depth, on the learned potential PET-OMat-S v1.0.0, 3 runs (66 atoms): 155 to 175 s each on 16 vCPUs (AMD EPYC, Intel Xeon).", "r²SCAN+rVV10 points of a first look at a cluster (first steps chosen on PET-MAD-S v1.6.0, corrected to them), in the DFT code, 4 runs (66 atoms): 21 to 38 s each on one H100.", "r²SCAN+rVV10 points of a first look at a cluster (first steps chosen on PET-OMat-S v1.0.0, corrected to them), in the DFT code, 4 runs (66 atoms): 17 to 35 s each on one H100.", "r²SCAN+rVV10 points that relax a cluster (first steps chosen on PET-OMat-S v1.0.0, corrected to them), in the DFT code (66 atoms): 18 s on one H100.", "PBEsol points that relax a cluster, with the search for lower states (first steps chosen on PET-MAD-S v1.6.0, corrected to them), in the DFT code, 2 runs (66 atoms): 109 to 142 s each on 16 vCPUs (AMD EPYC).", "rev-vdW-DF2 points that relax a cluster, with the search for lower states (first steps chosen on PET-MAD-S v1.6.0, corrected to them), in the DFT code, 2 runs (66 atoms): 158 to 226 s each on 16 vCPUs (AMD EPYC).", "HSE06+D3(BJ) single point of a cluster on its slab, with the search for lower states, in the DFT code (66 atoms): 1,374 s on 32 vCPUs (Intel Xeon).", "r²SCAN+rVV10 single points of a cluster lifted off its slab, with the search for lower states, in the DFT code, 2 runs (6 atoms): 243 to 323 s each on 8 vCPUs (AMD EPYC, Intel Xeon).", "HSE06+D3(BJ) single point of a cluster on its slab, with the search for lower states, in the DFT code (66 atoms): 39 s on one H200.", "r²SCAN+rVV10 points that relax a cluster, with the search for lower states, in the DFT code (66 atoms): 29 s on one H100."]}